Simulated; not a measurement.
{"material": "P4/mmm FePt(101) on R-3m RbPrSe₂(10-14)", "family": "metals on semiconductors and insulators", "design": {"substrate": "RbPrSe2", "film": "FePt", "fit": 1}, "method": "One abrupt interface between two stoichiometric slabs in vacuum, at 0 K, with the film strained to the substrate. Indices are on the axes of each space group's standard setting. Each crystal was relaxed beforehand in r²SCAN+rVV10 in VASP. The learned potential PET-MAD ranked its faces and endings, and with D3 chose the arrangement, and but for magnetic metals and some other magnets set the film's thinning and inner displacements and each slab's far face, which DFT holds as they are. r²SCAN+rVV10 in our DFT code (PAW, 480 eV, dipole correction) relaxed up to 6 Å on each side of the interface, and the same atoms of each slab alone, for up to three pairs of endings. The values are those of the pair with the highest work of separation less the cost of its two cuts, which is the potential's less what the bare slabs gain in DFT. Band edges are those of the unstrained bulk crystals in HSE06, plus any spin–orbit shift from r²SCAN in VASP, lined up by the atoms' potentials in each slab's middle, and followed to the interface along any field there.", "check_against_measurements": {"summary": "The barriers were compared with published measurements on 249 pairs, whatever face was measured and with a pair's two barriers related by its measured gap, and were 0.45 eV off for electrons and 0.53 for holes (root mean square), with the largest misses on wide gaps. Their differences between two substrates under one metal beat predicting none, though for electrons only narrowly without the gaps of over 5 eV, but those between two metals on one substrate didn't: they were 0.44 eV off against 0.38, though 70% of those measured at 0.2 eV or more had the right sign. The works were compared with those of 62 pairs, mostly from liquid drops on ceramics or glass and then raised by 28% (the median by which the solid metals' calculated surface energies exceed their liquids' measured surface tensions), and were 0.76 J/m² too high on average, most of all on nitrides, SiC and diamond, and their differences were worse than predicting none (1.04 against 0.54 J/m²). The dipole is unchecked. Where two metals' barriers were calculated to differ by 0.65 eV or more, the measured difference was typically a third of that, so a ranking of metals is the calculation's, and may not hold in real contacts. The 25 electron barriers that were calculated at 0.6 eV or less, with 1.5 eV or more for holes, were 0.5 eV too low on average. About a fifth of the library was added after this comparison: most of its magnets, ordered alloys and semimetals, every crystal of over 24 atoms, and those with Pr, Nd or a noble gas. Eleven electron barriers with those metals, seven of them Cr's, were then 0.77 eV off, or 0.43 without Cr on BN, which was 2.2 eV too low. Three more were stopped unfinished.", "properties": {"electron barrier": {"bar": "missed, with an error in a change of substrate of 0.63 eV, against a bar of 0.40 and 1.31 for predicting no change", "least_change_taken_as_resolved": "0.65 eV"}, "hole barrier": {"bar": "missed, with an error in a change of substrate of 0.80 eV, against a bar of 0.40 and 1.71 for predicting no change", "least_change_taken_as_resolved": "0.8 eV"}}, "failed": {"a barrier's change between two metals on one substrate": "an error of 0.44 eV, against a bar of 0.40 and 0.38 for predicting no change", "work of separation": "an error in a change of 1.04 J/m², against a bar of 0.45 and 0.54 for predicting no change"}}, "known_limit": "Against measurements of liquid metals on crystals with a gap, this method's works of separation did worse than predicting no change. They are those of ideal, clean faces, and can be many times the measured ones, above all on diamond, SiC and nitrides.", "warnings": ["The 4f electrons of Pr are held in the core, as for a trivalent atom, by pslibrary's PAW files with an added f projector that was set by agreement with VASP.", "In real RbPrSe₂, 4f levels can lie inside this gap, which may then be narrower, and neither code has them.", "Nothing tests how far the two crystals would react in time, or whether this interface could be grown. Other faces, endings or oxygen contents can give very different values."], "substrate": {"formula": "RbPrSe2", "space_group": "R-3m", "lattice_lengths_A": [4.378, 4.378, 23.768], "face": "(10-14)", "cells_in_the_ending": 1, "outer_planes_before_relaxing": "RbPrSe, Se at 0.4 Å", "on_the_relaxed_bare_face": "each element's outermost atom lies at a depth of 0.0 Å for Se, 0.0 Å for Rb and 0.4 Å for Pr", "hse06_gap_eV": 2.51, "r2scan_rvv10_gap_without_spin_orbit_coupling_eV": 2.19, "spin_orbit_coupling_included": true, "bare_ionisation_energy_eV": 4.96, "bare_electron_affinity_eV": 2.44}, "film": {"formula": "FePt", "space_group": "P4/mmm", "lattice_lengths_A": [2.727, 2.727, 3.709], "face": "(101)", "cells_in_the_ending": 1, "outer_planes_before_relaxing": "FePt, FePt at 2.2 Å", "on_the_relaxed_bare_face": "each element's outermost atom lies at a depth of 0.0 Å for Fe and 0.4 Å for Pt", "note": "The lattice lengths are the unstrained crystal's, and the bare levels the strained film's.", "bare_work_function_eV": 4.77}, "fit": "7 cells of FePt(101) on 2 of RbPrSe₂(10-14), with [10-1] along [1-210], in 82.3 Å² and 132 atoms; the film is strained by −1.5% and −4.9% in the plane and +3.5% along its normal", "values": {"electron_barrier_eV": 0.71, "hole_barrier_eV": 1.8, "work_of_separation_J_per_m2": 1.32, "shortest_distance_across_A": 2.47, "interface_dipole_eV": 1.61}, "standard_errors": {}, "definitions": {"electron_barrier_eV": "The substrate's conduction edge less the Fermi level.", "hole_barrier_eV": "The Fermi level less the substrate's valence edge.", "work_of_separation_J_per_m2": "The energy to part the interface into two relaxed slabs, with the film still strained.", "shortest_distance_across_A": "The shortest distance between an atom of the substrate and one of the film.", "interface_dipole_eV": "How far joining raises the film's levels against the substrate's, from where a common vacuum level puts them."}, "search": ["the learned potential PET-MAD, with D3's dispersion, relaxed 32 placings, and has a work of separation of 1.21 J/m² for this one", "RbPrSe₂ ends, before relaxing and in one cell of its face, in RbPrSe, Se at 0.4 Å", "FePt ends, before relaxing and in one cell of its face, in FePt, FePt at 2.2 Å", "FePt's (101) is (111) on the fcc-like axes that are often used for it", "the potential has no spin, and was given La in place of Pr and Cr in place of Fe", "in the search, ferromagnetic FePt kept its bulk's structure throughout"], "other_endings": [], "bonding": "shortest distance across 2.47 Å (Fe–Se, the film's atom first); contacts within 1.17 times their covalent radii and 0.7 Å of both atoms' shortest: Fe–Se 7.3 per nm² at 2.47–2.87 Å, Pt–Pr 4.9 per nm² at 2.93–3.62 Å, Pt–Rb 3.6 per nm² at 3.20–3.50 Å, Fe–Pr 2.4 per nm² at 3.41–3.42 Å, Fe–Rb 2.4 per nm² at 3.63–3.64 Å", "structure": {"cell_A": [[4.378, 0.0, 0.0], [0.0, 18.796, 0.0], [0.0, 0.0, 44.8]], "symbols": "Se Rb Pr Se Se Rb Pr Se Se Rb Pr Se Se Rb Pr Se Se Rb Pr Se Se Rb Pr Se Se Rb Pr Se Se Rb Pr Se Se Rb Pr Se Se Rb Pr Se Se Rb Pr Se Se Rb Pr Se Fe Pt Fe Pt Fe Pt Fe Pt Fe Pt Fe Pt Fe Pt Fe Pt Fe Pt Fe Pt Fe Pt Fe Pt Fe Pt Fe Pt Fe Pt Fe Pt Fe Pt Fe Pt Fe Pt Fe Pt Fe Pt Fe Pt Fe Pt Fe Pt Fe Pt Fe Pt Fe Pt Fe Pt Fe Pt Fe Pt Fe Pt Fe Pt Fe Pt Fe Pt Fe Pt Fe Pt Fe Pt Fe Pt Fe Pt Fe Pt Fe Pt Fe Pt", "substrate_atoms": 48, "positions_from_the_learned_potential_A": [[0.0, 1.78, 7.18], [2.19, 8.48, 7.25], [2.19, 3.69, 7.57], [0.0, 5.78, 7.58], [2.19, 3.83, 10.48], [0.0, 1.17, 10.58], [4.38, 5.93, 10.57], [2.18, 7.96, 10.76], [0.0, 5.93, 13.62], [2.19, 3.28, 13.82], [2.19, 7.98, 13.82], [0.0, 0.63, 14.01], [2.19, 7.97, 16.82], [0.0, 5.32, 17.01], [0.0, 0.62, 17.01], [2.19, 2.67, 17.2], [0.0, 0.65, 20.03], [2.19, 7.4, 20.21], [2.19, 2.71, 20.25], [0.0, 4.72, 20.41], [2.2, 2.72, 23.7], [0.03, 0.02, 23.2], [0.0, 4.89, 23.51], [2.18, 6.92, 23.62], [0.0, 11.17, 7.18], [2.19, 17.88, 7.25], [2.19, 13.08, 7.57], [0.0, 15.18, 7.58], [2.19, 13.23, 10.48], [0.0, 10.57, 10.58], [4.38, 15.33, 10.57], [2.18, 17.36, 10.76], [0.0, 15.33, 13.62], [2.19, 12.68, 13.82], [2.19, 17.38, 13.82], [0.0, 10.03, 14.01], [2.19, 17.37, 16.82], [0.0, 14.72, 17.01], [0.0, 10.02, 17.01], [2.19, 12.07, 17.2], [0.0, 10.05, 19.98], [2.19, 16.75, 20.24], [2.19, 12.1, 20.22], [0.0, 14.17, 20.42], [2.2, 12.03, 23.28], [0.01, 9.45, 23.18], [0.02, 14.03, 23.5], [2.22, 16.13, 24.01], [3.2, 17.42, 37.62], [1.01, 18.76, 37.62], [0.36, 17.42, 35.34], [2.55, 18.76, 35.34], [1.89, 17.42, 33.07], [4.08, 18.76, 33.07], [3.43, 17.42, 30.79], [1.24, 18.76, 30.79], [0.59, 17.42, 28.52], [2.78, 18.76, 28.52], [2.12, 17.42, 26.24], [4.31, 18.76, 26.24], [3.2, 1.31, 37.62], [1.01, 2.65, 37.62], [0.36, 1.31, 35.34], [2.55, 2.65, 35.34], [1.89, 1.31, 33.07], [4.08, 2.65, 33.07], [3.43, 1.31, 30.79], [1.24, 2.65, 30.79], [0.59, 1.31, 28.52], [2.78, 2.65, 28.52], [2.12, 1.31, 26.24], [4.31, 2.65, 26.24], [3.2, 3.99, 37.62], [1.01, 5.33, 37.62], [0.36, 3.99, 35.34], [2.55, 5.33, 35.34], [1.89, 3.99, 33.07], [4.08, 5.33, 33.07], [3.43, 3.99, 30.79], [1.24, 5.33, 30.79], [0.59, 3.99, 28.52], [2.78, 5.33, 28.52], [2.12, 3.99, 26.24], [4.31, 5.33, 26.24], [3.2, 6.68, 37.62], [1.01, 8.02, 37.62], [0.36, 6.68, 35.34], [2.55, 8.02, 35.34], [1.89, 6.68, 33.07], [4.08, 8.02, 33.07], [3.43, 6.68, 30.79], [1.24, 8.02, 30.79], [0.59, 6.68, 28.52], [2.78, 8.02, 28.52], [2.12, 6.68, 26.24], [4.31, 8.02, 26.24], [3.2, 9.36, 37.62], [1.01, 10.7, 37.62], [0.36, 9.36, 35.34], [2.55, 10.7, 35.34], [1.89, 9.36, 33.07], [4.08, 10.7, 33.07], [3.43, 9.36, 30.79], [1.24, 10.7, 30.79], [0.59, 9.36, 28.52], [2.78, 10.7, 28.52], [2.12, 9.36, 26.24], [4.31, 10.7, 26.24], [3.2, 12.05, 37.62], [1.01, 13.39, 37.62], [0.36, 12.05, 35.34], [2.55, 13.39, 35.34], [1.89, 12.05, 33.07], [4.08, 13.39, 33.07], [3.43, 12.05, 30.79], [1.24, 13.39, 30.79], [0.59, 12.05, 28.52], [2.78, 13.39, 28.52], [2.12, 12.05, 26.24], [4.31, 13.39, 26.24], [3.2, 14.73, 37.62], [1.01, 16.07, 37.62], [0.36, 14.73, 35.34], [2.55, 16.07, 35.34], [1.89, 14.73, 33.07], [4.08, 16.07, 33.07], [3.43, 14.73, 30.79], [1.24, 16.07, 30.79], [0.59, 14.73, 28.52], [2.78, 16.07, 28.52], [2.12, 14.73, 26.24], [4.31, 16.07, 26.24]], "relaxed_positions_A": [[0.0, 1.78, 7.18], [2.19, 8.48, 7.25], [2.19, 3.69, 7.57], [0.0, 5.78, 7.58], [2.19, 3.83, 10.48], [0.0, 1.17, 10.58], [4.38, 5.93, 10.57], [2.18, 7.96, 10.76], [0.0, 5.93, 13.62], [2.19, 3.28, 13.82], [2.19, 7.98, 13.82], [0.0, 0.63, 14.01], [2.19, 7.97, 16.82], [0.0, 5.32, 17.01], [0.0, 0.62, 17.01], [2.19, 2.67, 17.2], [0.0, 0.6, 19.99], [2.19, 7.32, 20.13], [2.19, 2.65, 20.23], [0.01, 4.65, 20.42], [2.2, 2.58, 23.39], [0.01, -0.09, 23.2], [0.01, 4.69, 23.48], [2.2, 6.73, 23.37], [0.0, 11.17, 7.18], [2.19, 17.88, 7.25], [2.19, 13.08, 7.57], [0.0, 15.18, 7.58], [2.19, 13.23, 10.48], [0.0, 10.57, 10.58], [4.38, 15.33, 10.57], [2.18, 17.36, 10.76], [0.0, 15.33, 13.62], [2.19, 12.68, 13.82], [2.19, 17.38, 13.82], [0.0, 10.03, 14.01], [2.19, 17.37, 16.82], [0.0, 14.72, 17.01], [0.0, 10.02, 17.01], [2.19, 12.07, 17.2], [0.0, 10.0, 19.97], [2.19, 16.71, 20.21], [2.19, 12.05, 20.2], [0.01, 14.08, 20.43], [2.2, 11.93, 23.2], [0.01, 9.32, 23.22], [0.01, 13.98, 23.48], [2.2, 16.05, 23.66], [2.75, 17.33, 37.51], [0.56, 18.67, 37.51], [-0.1, 17.33, 35.23], [2.09, 18.67, 35.23], [1.44, 17.33, 32.96], [3.63, 18.67, 32.96], [2.97, 17.34, 30.65], [0.81, 18.68, 30.75], [0.03, 17.35, 28.66], [2.23, 18.67, 28.26], [2.2, 17.27, 25.94], [4.39, 18.68, 26.4], [2.75, 1.22, 37.51], [0.56, 2.56, 37.51], [-0.1, 1.22, 35.23], [2.09, 2.56, 35.23], [1.44, 1.22, 32.96], [3.63, 2.56, 32.96], [2.97, 1.22, 30.64], [0.81, 2.56, 30.74], [0.03, 1.22, 28.64], [2.23, 2.56, 28.29], [2.2, 1.26, 25.95], [4.39, 2.56, 26.41], [2.75, 3.91, 37.51], [0.56, 5.25, 37.51], [-0.1, 3.91, 35.23], [2.09, 5.25, 35.23], [1.44, 3.91, 32.96], [3.63, 5.25, 32.96], [2.98, 3.9, 30.64], [0.81, 5.25, 30.74], [0.03, 3.9, 28.64], [2.23, 5.25, 28.26], [2.2, 3.85, 25.96], [4.39, 5.24, 26.37], [2.75, 6.59, 37.51], [0.56, 7.93, 37.51], [-0.1, 6.59, 35.23], [2.09, 7.93, 35.23], [1.44, 6.59, 32.96], [3.63, 7.93, 32.96], [2.97, 6.59, 30.65], [0.8, 7.93, 30.74], [0.03, 6.58, 28.65], [2.23, 7.92, 28.32], [2.2, 6.56, 25.83], [4.39, 7.92, 26.42], [2.75, 9.28, 37.51], [0.56, 10.62, 37.51], [-0.1, 9.28, 35.23], [2.09, 10.62, 35.23], [1.44, 9.28, 32.96], [3.63, 10.62, 32.96], [2.97, 9.28, 30.64], [0.81, 10.62, 30.74], [0.03, 9.28, 28.63], [2.23, 10.63, 28.28], [2.19, 9.24, 26.12], [4.39, 10.62, 26.39], [2.75, 11.96, 37.51], [0.56, 13.3, 37.51], [-0.1, 11.96, 35.23], [2.09, 13.3, 35.23], [1.44, 11.96, 32.96], [3.63, 13.3, 32.96], [2.98, 11.96, 30.64], [0.81, 13.3, 30.73], [0.03, 11.97, 28.63], [2.23, 13.3, 28.23], [2.2, 11.99, 25.81], [4.39, 13.31, 26.34], [2.75, 14.65, 37.51], [0.56, 15.99, 37.51], [-0.1, 14.65, 35.23], [2.09, 15.99, 35.23], [1.44, 14.65, 32.96], [3.63, 15.99, 32.96], [2.97, 14.64, 30.64], [0.81, 15.99, 30.75], [0.03, 14.63, 28.64], [2.23, 15.99, 28.32], [2.2, 14.76, 25.97], [4.39, 16.0, 26.46]], "largest_force_eV_per_A": 0.066}, "run_times": ["structure search with the learned potential PET-MAD and D3 (132 atoms): 155 s on 16 vCPUs (AMD EPYC).", "r²SCAN+rVV10 potentials and edges of a bulk crystal in our DFT code (4 atoms): 6 s on 16 vCPUs (AMD EPYC).", "HSE06 band edges of a bulk crystal in our DFT code (4 atoms): 21 s on 16 vCPUs (AMD EPYC).", "r²SCAN+rVV10 relaxation of a slab in our DFT code, 2 runs (132 atoms): 948 to 3,963 s each on 60 vCPUs (AMD EPYC).", "r²SCAN+rVV10 single point of a slab in our DFT code (132 atoms): 511 s on 60 vCPUs (AMD EPYC).", "r²SCAN+rVV10 relaxation of a slab in our DFT code, 2 runs (48 to 84 atoms): 81 to 1,155 s each on 16 vCPUs (Intel Xeon).", "r²SCAN+rVV10 single point of a slab in our DFT code, 2 runs (48 to 84 atoms): 80 to 81 s each on 16 vCPUs (Intel Xeon).", "r²SCAN+rVV10 relaxation of a slab in our DFT code, with no result as it stopped with an error, 4 runs: 316 to 444 s each on 16 vCPUs (Intel Xeon)."]}